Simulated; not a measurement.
{"material": "P6₃/mmc LiNbO₂(0001) on Cmcm Ta₃N₅(001)", "family": "junctions of semiconductors and insulators", "design": {"substrate": "Ta3N5", "film": "LiNbO2", "fit": 1}, "method": "One abrupt interface between two stoichiometric slabs in vacuum, at 0 K, with the film strained to the substrate. Indices are on the axes of each space group's standard setting. Each crystal was relaxed beforehand in r²SCAN+rVV10 in VASP. The learned potential PET-MAD ranked its faces and endings, and with D3 chose the arrangement, and but for magnetic metals and some other magnets set the film's thinning and inner displacements and each slab's far face, which DFT holds as they are. r²SCAN+rVV10 in our DFT code (PAW, 480 eV, dipole correction) relaxed up to 6 Å on each side of the interface, and the same atoms of each slab alone, for up to three pairs of endings. The values are those of the pair with the highest work of separation less the cost of its two cuts, which is the potential's less what the bare slabs gain in DFT. Band edges are those of the unstrained bulk crystals in HSE06, plus any spin–orbit shift from r²SCAN in VASP, lined up by the atoms' potentials in each slab's middle, and followed to the interface along any field there.", "check_against_measurements": {"summary": "The valence offsets were compared with published measurements on 103 pairs, whatever face was measured, and the conduction offsets on 40, many of them derived from measured gaps. They were 0.91 and 0.93 eV off (root mean square). Half of the valence offsets were within 0.38 eV, but 19 missed by over 1 eV, and the worst by 3.9 eV. Sorted afterwards, those with a face that is said to be made neutral by a partly filled plane, or with a warning of a field, did no better than predicting no change, and those with a gap of over 6 eV were about 1.2 eV off. The work and the dipole are unchecked. About a fifth of the library was added after this comparison: most of its magnets, ordered alloys and semimetals, every crystal of over 24 atoms, and those with Pr, Nd or a noble gas.", "properties": {"valence offset": {"bar": "missed, with a mean error in a change of 0.92 eV, against a bar of 0.35 and 1.76 for predicting no change", "least_change_taken_as_resolved": "0.95 eV"}, "conduction offset": {"bar": "missed, with a mean error in a change of 0.70 eV, against a bar of 0.35 and 1.42 for predicting no change", "least_change_taken_as_resolved": "0.95 eV"}}}, "known_limit": "Our DFT code often warns that a k-mesh, which is shifted off Γ, lacks the crystal's symmetry. For 107 bulk crystals with that warning, the HSE06 gaps were within 0.1 eV of VASP's. Its effect on the slabs is untested.", "warnings": ["Nothing tests how far the two crystals would react in time, or whether this interface could be grown. Other faces, endings or oxygen contents can give very different values."], "caution": "Some of these results are doubtful; see the notes after them.", "substrate": {"formula": "Ta3N5", "space_group": "Cmcm", "lattice_lengths_A": [3.874, 10.24, 10.272], "face": "(001)", "cells_in_the_ending": 1, "outer_planes_before_relaxing": "TaN, N at 0.6 Å, TaN at 2.0 Å", "on_the_relaxed_bare_face": "each element's outermost atom lies at a depth of 0.0 Å for N and 0.2 Å for Ta", "hse06_gap_eV": 2.24, "r2scan_rvv10_gap_without_spin_orbit_coupling_eV": 1.58, "spin_orbit_coupling_included": true, "bare_ionisation_energy_eV": 5.39, "bare_electron_affinity_eV": 3.15}, "film": {"formula": "LiNbO2", "space_group": "P6_3/mmc", "lattice_lengths_A": [2.896, 2.896, 10.366], "face": "(0001)", "cells_in_the_ending": 2, "outer_planes_before_relaxing": "Li, O₂ at 1.3 Å, Nb₂ at 2.6 Å", "on_the_relaxed_bare_face": "each element's outermost atom lies at a depth of 0.0 Å for Li, 0.9 Å for O and 2.2 Å for Nb", "note": "The lattice lengths are the unstrained crystal's, and the bare levels the strained film's.", "hse06_gap_eV": 2.36, "r2scan_rvv10_gap_without_spin_orbit_coupling_eV": 1.85, "spin_orbit_coupling_included": true, "bare_ionisation_energy_eV": 1.96, "bare_electron_affinity_eV": -0.39}, "fit": "8 cells of LiNbO₂(0001) on 3 of Ta₃N₅(001), with [4-510] along [310], in 59.5 Å² and 248 atoms; the film is strained by +2.1% and +0.3% in the plane and −0.3% along its normal", "values": {"valence_offset_eV": 1.15, "conduction_offset_eV": 1.28, "work_of_separation_J_per_m2": 1.99, "shortest_distance_across_A": 1.91, "interface_dipole_eV": -2.27, "alignment": "staggered (type II), with the lower conduction edge in Ta₃N₅ and the higher valence edge in LiNbO₂"}, "standard_errors": {}, "definitions": {"valence_offset_eV": "The film's valence edge less the substrate's.", "conduction_offset_eV": "The film's conduction edge less the substrate's.", "work_of_separation_J_per_m2": "The energy to part the interface into two relaxed slabs, with the film still strained.", "shortest_distance_across_A": "The shortest distance between an atom of the substrate and one of the film.", "interface_dipole_eV": "How far joining raises the film's levels against the substrate's, from where a common vacuum level puts them."}, "search": ["the learned potential PET-MAD, with D3's dispersion, relaxed 32 placings, and has a work of separation of 2.10 J/m² for this one", "Ta₃N₅ ends, before relaxing and in one cell of its face, in TaN, N at 0.6 Å, TaN at 2.0 Å", "LiNbO₂(0001) is made neutral by a partly filled outer plane, and ends, before relaxing and in 2 cells of its face, in Li, O₂ at 1.3 Å, Nb₂ at 2.6 Å"], "other_endings": [], "bonding": "shortest distance across 1.91 Å (Li–N, the film's atom first); contacts within 1.17 times their covalent radii and 0.7 Å of both atoms' shortest: Li–N 10.1 per nm² at 1.91–2.09 Å, O–Ta 6.7 per nm² at 2.17–2.72 Å", "structure": {"cell_A": [[5.811, 5.12, 0.0], [-5.811, 5.12, 0.0], [0.0, 0.0, 60.48]], "symbols": "Ta N N Ta N N N Ta Ta N N Ta N N N Ta Ta N N Ta N N N Ta Ta N N Ta N N N Ta Ta N N Ta N N N Ta Ta N N Ta N N N Ta Ta N N Ta N N N Ta Ta N N Ta N N N Ta Ta N N Ta N N N Ta Ta N N Ta N N N Ta Ta N N Ta N N N Ta Ta N N Ta N N N Ta Ta N N Ta N N N Ta Ta N N Ta N N N Ta Ta N N Ta N N N Ta Li O O Nb Nb O O Li Li O O Nb Nb O O Li Li O O Nb Nb O O Li Li O O Nb Nb O O Li Li O O Nb Nb O O Li Li O O Nb Nb O O Li Li O O Nb Nb O O Li Li O O Nb Nb O O Li Li O O Nb Nb O O Li Li O O Nb Nb O O Li Li O O Nb Nb O O Li Li O O Nb Nb O O Li Li O O Nb Nb O O Li Li O O Nb Nb O O Li Li O O Nb Nb O O Li Li O O Nb Nb O O Li", "substrate_atoms": 120, "positions_from_the_learned_potential_A": [[1.93, 6.58, 7.75], [-0.0, 7.14, 7.49], [-0.0, 9.94, 8.21], [-0.0, 8.36, 9.31], [1.94, 7.63, 9.42], [0.0, 9.78, 10.82], [-0.0, 7.11, 11.23], [1.94, 6.5, 11.42], [0.0, 8.87, 12.64], [1.94, 8.28, 12.78], [1.94, 5.6, 13.24], [1.94, 7.14, 14.59], [-0.0, 7.81, 14.59], [1.94, 5.6, 15.93], [1.94, 8.28, 16.4], [0.0, 8.87, 16.54], [1.94, 6.49, 17.77], [0.0, 7.08, 17.91], [-0.0, 9.76, 18.38], [-0.0, 8.22, 19.72], [1.94, 7.55, 19.72], [-0.0, 9.76, 21.07], [0.0, 7.08, 21.54], [1.94, 6.49, 21.68], [0.0, 8.87, 22.91], [1.94, 8.28, 23.05], [1.94, 5.6, 23.52], [1.94, 7.14, 24.86], [-0.0, 7.81, 24.86], [1.94, 5.6, 26.2], [1.94, 8.28, 26.67], [0.0, 8.87, 26.81], [1.94, 6.48, 28.01], [-0.01, 7.09, 28.22], [0.04, 9.77, 28.64], [-0.04, 8.25, 30.02], [1.94, 7.55, 30.0], [-0.11, 9.86, 31.28], [0.0, 7.15, 31.81], [1.94, 6.57, 31.7], [-1.94, 6.58, 7.75], [1.93, 2.02, 7.49], [1.94, 4.82, 8.21], [1.94, 3.24, 9.31], [-1.94, 7.63, 9.42], [1.94, 4.66, 10.82], [1.94, 1.99, 11.23], [-1.93, 6.5, 11.42], [1.94, 3.75, 12.64], [-1.94, 8.28, 12.78], [-1.94, 5.6, 13.24], [-1.94, 7.14, 14.59], [1.94, 2.69, 14.59], [-1.94, 5.6, 15.93], [-1.94, 8.28, 16.4], [1.94, 3.75, 16.54], [-1.94, 6.49, 17.77], [1.94, 1.96, 17.91], [1.94, 4.64, 18.38], [1.94, 3.1, 19.72], [-1.94, 7.55, 19.72], [1.94, 4.64, 21.07], [1.94, 1.96, 21.54], [-1.94, 6.49, 21.68], [1.94, 3.75, 22.91], [-1.94, 8.28, 23.05], [-1.94, 5.6, 23.52], [-1.94, 7.14, 24.86], [1.94, 2.69, 24.86], [-1.94, 5.6, 26.2], [-1.94, 8.28, 26.67], [1.94, 3.75, 26.81], [-1.94, 6.49, 28.02], [1.94, 1.98, 28.24], [1.95, 4.65, 28.65], [1.94, 3.13, 30.08], [-1.94, 7.58, 30.04], [1.93, 4.77, 31.36], [1.94, 1.95, 31.78], [-1.94, 6.47, 31.81], [-0.0, 1.46, 7.75], [-1.94, 2.02, 7.49], [-1.94, 4.82, 8.21], [-1.94, 3.24, 9.31], [-0.0, 2.51, 9.42], [-1.94, 4.66, 10.82], [-1.94, 1.99, 11.23], [0.0, 1.38, 11.42], [-1.94, 3.75, 12.64], [-0.0, 3.16, 12.78], [0.0, 0.48, 13.24], [0.0, 2.02, 14.59], [-1.94, 2.69, 14.59], [0.0, 0.48, 15.93], [-0.0, 3.16, 16.4], [-1.94, 3.75, 16.54], [-0.0, 1.37, 17.77], [-1.94, 1.96, 17.91], [-1.94, 4.64, 18.38], [-1.94, 3.1, 19.72], [0.0, 2.43, 19.72], [-1.94, 4.64, 21.07], [-1.94, 1.96, 21.54], [-0.0, 1.37, 21.68], [-1.94, 3.75, 22.91], [-0.0, 3.16, 23.05], [0.0, 0.48, 23.52], [0.0, 2.02, 24.86], [-1.94, 2.69, 24.86], [0.0, 0.48, 26.2], [-0.0, 3.16, 26.67], [-1.94, 3.75, 26.81], [0.02, 1.37, 28.02], [-1.93, 1.97, 28.22], [-1.96, 4.65, 28.64], [-1.89, 3.13, 30.02], [0.01, 2.46, 30.04], [-1.84, 4.74, 31.28], [-1.94, 2.03, 31.81], [0.01, 1.35, 31.81], [-0.97, 6.76, 52.99], [-2.42, 7.63, 52.17], [4.84, 5.14, 52.09], [1.93, 3.42, 50.85], [3.39, 5.95, 50.78], [-2.42, 7.69, 49.52], [4.84, 5.09, 49.48], [-0.96, 6.83, 48.24], [3.39, 4.25, 48.25], [1.93, 3.42, 46.98], [3.39, 5.98, 46.98], [-2.43, 7.69, 45.67], [4.84, 5.13, 45.67], [1.93, 3.42, 44.35], [3.39, 5.98, 44.35], [-0.97, 6.83, 43.08], [3.39, 4.27, 43.08], [-2.43, 7.68, 41.82], [4.84, 5.12, 41.82], [1.93, 3.41, 40.5], [3.39, 5.98, 40.5], [-2.43, 7.68, 39.18], [4.84, 5.12, 39.18], [-0.97, 6.85, 37.92], [3.41, 4.26, 37.94], [1.93, 3.39, 36.72], [3.41, 6.02, 36.73], [-2.43, 7.7, 35.35], [4.82, 5.14, 35.36], [1.93, 3.5, 34.14], [3.31, 5.93, 34.15], [3.31, 4.31, 32.86], [1.94, 6.76, 52.99], [0.48, 7.63, 52.17], [-3.88, 5.14, 52.09], [-0.97, 8.54, 50.85], [0.48, 0.83, 50.78], [0.48, 7.69, 49.52], [-3.88, 5.09, 49.48], [1.94, 6.83, 48.24], [0.48, 9.37, 48.25], [-0.97, 8.54, 46.98], [0.48, 0.86, 46.98], [0.48, 7.69, 45.67], [-3.88, 5.13, 45.67], [-0.97, 8.54, 44.35], [0.48, 0.86, 44.35], [1.93, 6.83, 43.08], [0.48, 9.39, 43.08], [0.48, 7.68, 41.82], [-3.88, 5.12, 41.82], [-0.97, 8.54, 40.5], [0.48, 0.85, 40.5], [0.48, 7.68, 39.18], [-3.88, 5.12, 39.18], [1.93, 6.85, 37.94], [0.5, 9.41, 37.89], [-0.97, 8.55, 36.67], [0.51, 0.86, 36.62], [0.48, 7.68, 35.35], [-3.88, 5.15, 35.24], [-1.03, 8.58, 34.08], [0.39, 0.91, 33.95], [0.34, 8.83, 32.83], [-3.87, 6.76, 52.99], [0.48, 2.51, 52.17], [1.94, 5.14, 52.09], [-0.97, 3.42, 50.85], [0.48, 5.95, 50.78], [0.48, 2.57, 49.52], [1.94, 5.09, 49.48], [1.94, 1.71, 48.24], [0.48, 4.25, 48.25], [-0.97, 3.42, 46.98], [0.48, 5.98, 46.98], [0.48, 2.57, 45.67], [1.93, 5.13, 45.67], [-0.97, 3.42, 44.35], [0.48, 5.98, 44.35], [1.93, 1.71, 43.08], [0.48, 4.27, 43.08], [0.48, 2.56, 41.82], [1.93, 5.12, 41.82], [-0.97, 3.41, 40.5], [0.48, 5.98, 40.5], [0.48, 2.56, 39.18], [1.93, 5.12, 39.18], [1.93, 1.7, 37.89], [0.47, 4.26, 37.94], [-0.98, 3.43, 36.67], [0.46, 6.01, 36.73], [0.48, 2.58, 35.35], [1.93, 5.13, 35.47], [-0.92, 3.46, 34.08], [0.55, 5.93, 34.15], [0.55, 4.32, 32.86], [-0.97, 1.64, 52.99], [-2.42, 2.51, 52.17], [-0.97, 5.14, 52.09], [-3.88, 3.42, 50.85], [-2.42, 5.95, 50.78], [-2.42, 2.57, 49.52], [-0.97, 5.09, 49.48], [-0.96, 1.71, 48.24], [-2.42, 4.25, 48.25], [-3.88, 3.42, 46.98], [-2.43, 5.98, 46.98], [-2.43, 2.57, 45.67], [-0.97, 5.13, 45.67], [-3.88, 3.42, 44.35], [-2.43, 5.98, 44.35], [-0.97, 1.71, 43.08], [-2.43, 4.27, 43.08], [-2.43, 2.56, 41.82], [-0.97, 5.12, 41.82], [1.93, 8.54, 40.5], [-2.43, 5.98, 40.5], [-2.43, 2.56, 39.18], [-0.97, 5.12, 39.18], [-0.98, 1.73, 37.91], [-2.44, 4.29, 37.89], [-3.88, 3.47, 36.62], [-2.45, 5.98, 36.62], [-2.43, 2.56, 35.35], [-0.96, 5.14, 35.36], [1.93, 8.5, 33.98], [-2.33, 6.03, 33.95], [-2.28, 3.71, 32.83]], "relaxed_positions_A": [[1.93, 6.58, 7.75], [-0.0, 7.14, 7.49], [-0.0, 9.94, 8.21], [-0.0, 8.36, 9.31], [1.94, 7.63, 9.42], [0.0, 9.78, 10.82], [-0.0, 7.11, 11.23], [1.94, 6.5, 11.42], [0.0, 8.87, 12.64], [1.94, 8.28, 12.78], [1.94, 5.6, 13.24], [1.94, 7.14, 14.59], [0.0, 7.81, 14.59], [1.94, 5.6, 15.93], [1.94, 8.28, 16.4], [0.0, 8.87, 16.54], [1.94, 6.49, 17.77], [0.0, 7.08, 17.91], [0.0, 9.76, 18.38], [0.0, 8.22, 19.72], [1.94, 7.55, 19.72], [0.0, 9.76, 21.07], [0.0, 7.08, 21.54], [1.94, 6.49, 21.68], [0.0, 8.87, 22.91], [1.94, 8.28, 23.05], [1.94, 5.6, 23.52], [1.94, 7.14, 24.86], [0.0, 7.81, 24.86], [1.94, 5.6, 26.2], [1.94, 8.28, 26.67], [0.0, 8.87, 26.81], [1.94, 6.49, 28.03], [-0.0, 7.09, 28.2], [0.02, 9.76, 28.63], [-0.03, 8.25, 30.02], [1.94, 7.52, 30.03], [-0.08, 9.85, 31.26], [-0.02, 7.13, 31.79], [1.94, 6.54, 31.81], [-1.94, 6.58, 7.75], [1.93, 2.02, 7.49], [1.94, 4.82, 8.21], [1.94, 3.24, 9.31], [-1.94, 7.63, 9.42], [1.94, 4.66, 10.82], [1.94, 1.99, 11.23], [-1.93, 6.5, 11.42], [1.94, 3.75, 12.64], [-1.94, 8.28, 12.78], [-1.94, 5.6, 13.24], [-1.94, 7.14, 14.59], [1.94, 2.69, 14.59], [-1.94, 5.6, 15.93], [-1.94, 8.28, 16.4], [1.94, 3.75, 16.54], [-1.94, 6.49, 17.77], [1.94, 1.96, 17.91], [1.94, 4.64, 18.38], [1.94, 3.1, 19.72], [-1.94, 7.55, 19.72], [1.94, 4.64, 21.07], [1.94, 1.96, 21.54], [-1.94, 6.49, 21.68], [1.94, 3.75, 22.91], [-1.94, 8.28, 23.05], [-1.94, 5.6, 23.52], [-1.94, 7.14, 24.86], [1.94, 2.69, 24.86], [-1.94, 5.6, 26.2], [-1.94, 8.28, 26.67], [1.94, 3.75, 26.81], [-1.95, 6.49, 28.03], [1.94, 1.98, 28.21], [1.94, 4.65, 28.65], [1.94, 3.14, 30.07], [-1.94, 7.56, 30.01], [1.94, 4.76, 31.37], [1.94, 1.98, 31.76], [-1.94, 6.46, 31.83], [-0.0, 1.46, 7.75], [-1.94, 2.02, 7.49], [-1.94, 4.82, 8.21], [-1.94, 3.24, 9.31], [-0.0, 2.51, 9.42], [-1.94, 4.66, 10.82], [-1.94, 1.99, 11.23], [0.0, 1.38, 11.42], [-1.94, 3.75, 12.64], [0.0, 3.16, 12.78], [0.0, 0.48, 13.24], [0.0, 2.02, 14.59], [-1.94, 2.69, 14.59], [0.0, 0.48, 15.93], [0.0, 3.16, 16.4], [-1.94, 3.75, 16.54], [0.0, 1.37, 17.77], [-1.94, 1.96, 17.91], [-1.94, 4.64, 18.38], [-1.94, 3.1, 19.72], [0.0, 2.43, 19.72], [-1.94, 4.64, 21.07], [-1.94, 1.96, 21.54], [0.0, 1.37, 21.68], [-1.94, 3.75, 22.91], [0.0, 3.16, 23.05], [0.0, 0.48, 23.52], [0.0, 2.02, 24.86], [-1.94, 2.69, 24.86], [0.0, 0.48, 26.2], [0.0, 3.16, 26.67], [-1.94, 3.75, 26.81], [0.01, 1.37, 28.03], [-1.93, 1.97, 28.2], [-1.96, 4.64, 28.63], [-1.91, 3.13, 30.02], [0.01, 2.44, 30.01], [-1.86, 4.73, 31.26], [-1.92, 2.01, 31.79], [0.01, 1.34, 31.82], [-0.97, 6.73, 52.98], [-2.42, 7.6, 52.16], [4.84, 5.11, 52.08], [1.93, 3.39, 50.85], [3.39, 5.92, 50.77], [-2.42, 7.66, 49.51], [4.84, 5.06, 49.47], [-0.97, 6.8, 48.24], [3.39, 4.22, 48.25], [1.93, 3.39, 46.98], [3.38, 5.95, 46.98], [-2.43, 7.65, 45.66], [4.84, 5.09, 45.66], [1.93, 3.39, 44.34], [3.38, 5.95, 44.34], [-0.97, 6.8, 43.08], [3.38, 4.24, 43.08], [-2.43, 7.65, 41.81], [4.84, 5.09, 41.81], [1.93, 3.38, 40.49], [3.38, 5.94, 40.49], [-2.43, 7.65, 39.17], [4.84, 5.09, 39.17], [-0.96, 6.82, 37.9], [3.4, 4.23, 37.93], [1.93, 3.36, 36.68], [3.4, 5.99, 36.67], [-2.43, 7.67, 35.32], [4.82, 5.12, 35.31], [1.93, 3.47, 34.11], [3.29, 5.91, 34.07], [3.3, 4.25, 32.86], [1.94, 6.73, 52.98], [0.48, 7.6, 52.16], [-3.88, 5.11, 52.08], [-0.97, 8.51, 50.85], [0.48, 0.8, 50.77], [0.48, 7.66, 49.51], [-3.88, 5.06, 49.47], [1.94, 6.8, 48.24], [0.48, 9.34, 48.25], [-0.97, 8.51, 46.98], [0.48, 0.83, 46.98], [0.48, 7.65, 45.66], [-3.88, 5.09, 45.66], [-0.97, 8.51, 44.34], [0.48, 0.83, 44.34], [1.93, 6.8, 43.08], [0.48, 9.36, 43.08], [0.48, 7.65, 41.81], [-3.88, 5.09, 41.81], [-0.97, 8.5, 40.49], [0.48, 0.82, 40.49], [0.48, 7.65, 39.17], [-3.88, 5.09, 39.17], [1.93, 6.82, 37.92], [0.49, 9.38, 37.87], [-0.96, 8.52, 36.63], [0.5, 0.83, 36.58], [0.48, 7.66, 35.3], [-3.88, 5.12, 35.21], [-1.04, 8.56, 34.04], [0.39, 0.88, 33.91], [0.34, 8.83, 32.82], [-3.88, 6.73, 52.98], [0.48, 2.48, 52.16], [1.93, 5.11, 52.08], [-0.97, 3.39, 50.85], [0.48, 5.92, 50.77], [0.48, 2.54, 49.51], [1.93, 5.06, 49.47], [1.94, 1.68, 48.24], [0.48, 4.22, 48.25], [-0.97, 3.39, 46.98], [0.48, 5.95, 46.98], [0.48, 2.53, 45.66], [1.93, 5.09, 45.66], [-0.97, 3.39, 44.34], [0.48, 5.95, 44.34], [1.93, 1.68, 43.08], [0.48, 4.24, 43.08], [0.48, 2.53, 41.81], [1.93, 5.09, 41.81], [-0.97, 3.38, 40.49], [0.48, 5.94, 40.49], [0.48, 2.53, 39.17], [1.93, 5.09, 39.17], [1.93, 1.68, 37.89], [0.46, 4.23, 37.93], [-0.99, 3.4, 36.63], [0.46, 5.99, 36.67], [0.48, 2.55, 35.32], [1.93, 5.1, 35.42], [-0.91, 3.44, 34.04], [0.57, 5.91, 34.08], [0.56, 4.26, 32.86], [-0.97, 1.61, 52.98], [-2.42, 2.48, 52.16], [-0.97, 5.11, 52.08], [-3.88, 3.39, 50.85], [-2.42, 5.92, 50.77], [-2.42, 2.54, 49.51], [-0.97, 5.06, 49.47], [-0.97, 1.68, 48.24], [-2.42, 4.22, 48.25], [-3.88, 3.39, 46.98], [-2.43, 5.95, 46.98], [-2.43, 2.53, 45.66], [-0.97, 5.09, 45.66], [-3.88, 3.39, 44.34], [-2.43, 5.95, 44.34], [-0.97, 1.68, 43.08], [-2.43, 4.24, 43.08], [-2.43, 2.53, 41.81], [-0.97, 5.09, 41.81], [1.93, 8.5, 40.49], [-2.43, 5.94, 40.49], [-2.43, 2.53, 39.17], [-0.97, 5.09, 39.17], [-0.99, 1.7, 37.9], [-2.44, 4.26, 37.87], [-3.88, 3.44, 36.58], [-2.44, 5.95, 36.58], [-2.43, 2.54, 35.3], [-0.95, 5.12, 35.32], [1.93, 8.47, 33.92], [-2.34, 6.0, 33.91], [-2.28, 3.71, 32.82]], "largest_force_eV_per_A": 0.018}, "notes_on_the_results": {"warnings": ["Alone, the slab of LiNbO₂ has states deep in its gap, as a face that isn't fully reconstructed does. Its bare levels, the dipole and the work may therefore be far from a real surface's, and so may the line-up where the crystals hardly bond."]}, "run_times": ["structure search with the learned potential PET-MAD and D3 (248 atoms): 394 s on 16 vCPUs (AMD EPYC).", "r²SCAN+rVV10 potentials and edges of a bulk crystal in our DFT code, 2 runs (8 to 16 atoms): 6 to 8 s each on 16 vCPUs (AMD EPYC).", "HSE06 band edges of a bulk crystal in our DFT code, 2 runs (8 to 16 atoms): 5 to 13 s each on 16 vCPUs (AMD EPYC).", "r²SCAN+rVV10 relaxation of a slab in our DFT code, 3 runs (120 to 248 atoms): 68 to 1,296 s each on 16 vCPUs (AMD EPYC).", "r²SCAN+rVV10 single point of a slab in our DFT code (248 atoms): 226 s on 60 vCPUs (AMD EPYC).", "r²SCAN+rVV10 single point of a slab in our DFT code (120 atoms): 104 s on 16 vCPUs (AMD EPYC).", "r²SCAN+rVV10 single point of a slab in our DFT code (128 atoms): 231 s on 16 vCPUs (AMD EPYC)."]}